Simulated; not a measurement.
{"material": "P4/mmm NbIr(100) on P2₁/c La₂Si₂O₇(011)", "family": "metals on semiconductors and insulators", "design": {"substrate": "La2Si2O7", "film": "NbIr", "fit": 1}, "method": "One abrupt interface between two stoichiometric slabs in vacuum, at 0 K, with the film strained to the substrate. Indices are on the axes of each space group's standard setting. Each crystal was relaxed beforehand in r²SCAN+rVV10 in VASP. The learned potential PET-MAD ranked its faces and endings, and with D3 chose the arrangement, and but for magnetic metals and some other magnets set the film's thinning and inner displacements and each slab's far face, which DFT holds as they are. r²SCAN+rVV10 in our DFT code (PAW, 480 eV, dipole correction) relaxed up to 6 Å on each side of the interface, and the same atoms of each slab alone, for up to three pairs of endings. The values are those of the pair with the highest work of separation less the cost of its two cuts, which is the potential's less what the bare slabs gain in DFT. Band edges are those of the unstrained bulk crystals in HSE06, plus any spin–orbit shift from r²SCAN in VASP, lined up by the atoms' potentials in each slab's middle, and followed to the interface along any field there.", "check_against_measurements": {"summary": "The barriers were compared with published measurements on 249 pairs, whatever face was measured and with a pair's two barriers related by its measured gap, and were 0.45 eV off for electrons and 0.53 for holes (root mean square), with the largest misses on wide gaps. Their differences between two substrates under one metal beat predicting none, though for electrons only narrowly without the gaps of over 5 eV, but those between two metals on one substrate didn't: they were 0.44 eV off against 0.38, though 70% of those measured at 0.2 eV or more had the right sign. The works were compared with those of 62 pairs, mostly from liquid drops on ceramics or glass and then raised by 28% (the median by which the solid metals' calculated surface energies exceed their liquids' measured surface tensions), and were 0.76 J/m² too high on average, most of all on nitrides, SiC and diamond, and their differences were worse than predicting none (1.04 against 0.54 J/m²). The dipole is unchecked. Where two metals' barriers were calculated to differ by 0.65 eV or more, the measured difference was typically a third of that, so a ranking of metals is the calculation's, and may not hold in real contacts. The 25 electron barriers that were calculated at 0.6 eV or less, with 1.5 eV or more for holes, were 0.5 eV too low on average. About a fifth of the library was added after this comparison: most of its magnets, ordered alloys and semimetals, every crystal of over 24 atoms, and those with Pr, Nd or a noble gas. Eleven electron barriers with those metals, seven of them Cr's, were then 0.77 eV off, or 0.43 without Cr on BN, which was 2.2 eV too low. Three more were stopped unfinished.", "properties": {"electron barrier": {"bar": "missed, with an error in a change of substrate of 0.63 eV, against a bar of 0.40 and 1.31 for predicting no change", "least_change_taken_as_resolved": "0.65 eV"}, "hole barrier": {"bar": "missed, with an error in a change of substrate of 0.80 eV, against a bar of 0.40 and 1.71 for predicting no change", "least_change_taken_as_resolved": "0.8 eV"}}, "failed": {"a barrier's change between two metals on one substrate": "an error of 0.44 eV, against a bar of 0.40 and 0.38 for predicting no change", "work of separation": "an error in a change of 1.04 J/m², against a bar of 0.45 and 0.54 for predicting no change"}}, "known_limit": "Against measurements of liquid metals on crystals with a gap, this method's works of separation did worse than predicting no change. They are those of ideal, clean faces, and can be many times the measured ones, above all on diamond, SiC and nitrides.", "warnings": ["Only those faces of La₂Si₂O₇ that have small cells were tried, so it may have one of lower energy.", "Nothing tests how far the two crystals would react in time, or whether this interface could be grown. Other faces, endings or oxygen contents can give very different values."], "caution": "Some of these results are doubtful; see the notes after them.", "substrate": {"formula": "La2Si2O7", "space_group": "P2_1/c", "lattice_lengths_A": [5.424, 8.746, 14.177], "face": "(011)", "cells_in_the_ending": 1, "outer_planes_before_relaxing": "La, La at 0.4 Å, O₂ at 0.9 Å, O₃ at 1.4 Å (the cut goes through a plane of La₂O, and leaves it partly filled, with La)", "on_the_relaxed_bare_face": "each element's outermost atom lies at a depth of 0.0 Å for La, 0.2 Å for O and 1.2 Å for Si", "hse06_gap_eV": 6.95, "r2scan_rvv10_gap_without_spin_orbit_coupling_eV": 5.57, "spin_orbit_coupling_included": true, "bare_ionisation_energy_eV": 5.21, "bare_electron_affinity_eV": -1.74}, "film": {"formula": "NbIr", "space_group": "P4/mmm", "lattice_lengths_A": [2.853, 2.853, 3.857], "face": "(100)", "cells_in_the_ending": 1, "outer_planes_before_relaxing": "Nb, Ir at 1.4 Å, Nb at 2.9 Å", "on_the_relaxed_bare_face": "each element's outermost atom lies at a depth of 0.0 Å for Nb and 1.2 Å for Ir", "note": "The lattice lengths are the unstrained crystal's, and the bare levels the strained film's.", "bare_work_function_eV": 3.93}, "fit": "8 cells of NbIr(100) on 1 of La₂Si₂O₇(011), with [010] along [100], in 85.6 Å² and 212 atoms; the film is strained by +2.3% and −5.0% in the plane and +0.7% along its normal", "values": {"electron_barrier_eV": 2.24, "hole_barrier_eV": 4.71, "work_of_separation_J_per_m2": 1.46, "shortest_distance_across_A": 2.09, "interface_dipole_eV": 3.43}, "standard_errors": {"electron_barrier_eV": 0.09, "hole_barrier_eV": 0.09, "interface_dipole_eV": 0.09}, "definitions": {"electron_barrier_eV": "The substrate's conduction edge less the Fermi level.", "hole_barrier_eV": "The Fermi level less the substrate's valence edge.", "work_of_separation_J_per_m2": "The energy to part the interface into two relaxed slabs, with the film still strained.", "shortest_distance_across_A": "The shortest distance between an atom of the substrate and one of the film.", "interface_dipole_eV": "How far joining raises the film's levels against the substrate's, from where a common vacuum level puts them.", "standard_errors": "Rough allowances for tied endings, a field in a slab, charge in r²SCAN's bands or a semimetal's gap on the k-mesh. They aren't statistical, and leave out the method's own error."}, "search": ["the learned potential PET-MAD, with D3's dispersion, relaxed 32 placings of 2 pairs of endings, and has a work of separation of 1.55 J/m² for this one", "La₂Si₂O₇ ends, before relaxing and in one cell of its face, in La, La at 0.4 Å, O₂ at 0.9 Å, O₃ at 1.4 Å (the cut goes through a plane of La₂O, and leaves it partly filled, with La)", "NbIr ends, before relaxing and in one cell of its face, in Nb, Ir at 1.4 Å, Nb at 2.9 Å", "NbIr's (100) is (110) on the fcc-like axes that are often used for it"], "other_endings": ["in the same DFT with NbIr ending in Ir, Nb at 1.4 Å, Ir at 2.9 Å, which ranks 0.33 J/m² behind: electron barrier 3.19 eV, hole barrier 3.76 eV, dipole +3.21 eV and work of separation 1.18 J/m², with a bare work function of 4.66 eV for NbIr and Ir–O nearest across (its joined cell's furthest atom, of La, moved 1.13 Å; less sure, for states deep in a bare slab's gap)"], "bonding": "shortest distance across 2.09 Å (Nb–O, the film's atom first); contacts within 1.17 times their covalent radii and 0.7 Å of both atoms' shortest: Nb–O 5.8 per nm² at 2.09–2.24 Å, Nb–La 2.3 per nm² at 2.89–3.16 Å, Ir–La 1.2 per nm² at 3.46 Å", "structure": {"cell_A": [[5.424, 0.0, 0.0], [-0.094, 15.782, 0.0], [0.0, 0.0, 50.4]], "symbols": "La La O O O O O La O Si O O Si O Si Si O O O La O O O O La O O O Si Si O Si O O Si O La O O O O O La La La La O O O O O La O Si O O Si O Si Si O O O La O O O O La O O O Si Si O Si O O Si O La O O O O O La La La La O O O O O La O Si O O Si O Si Si O O O La O O O O La O O O Si Si O Si O O Si O La O O O O O La La Ir Nb Ir Nb Ir Nb Ir Nb Ir Nb Ir Nb Ir Nb Ir Nb Ir Nb Ir Nb Ir Nb Ir Nb Ir Nb Ir Nb Ir Nb Ir Nb Ir Nb Ir Nb Ir Nb Ir Nb Ir Nb Ir Nb Ir Nb Ir Nb Ir Nb Ir Nb Ir Nb Ir Nb Ir Nb Ir Nb Ir Nb Ir Nb Ir Nb Ir Nb Ir Nb Ir Nb Ir Nb Ir Nb Ir Nb Ir Nb", "substrate_atoms": 132, "positions_from_the_learned_potential_A": [[4.16, 8.81, 7.34], [4.36, 2.79, 7.55], [2.6, 10.46, 7.56], [-0.06, 10.71, 7.92], [1.25, 2.45, 7.78], [4.0, 0.8, 8.16], [0.51, 7.66, 8.0], [3.93, 12.67, 8.55], [2.92, 4.25, 8.75], [1.4, 10.67, 8.65], [3.04, 7.55, 8.87], [0.16, 4.46, 8.82], [1.49, 3.54, 8.95], [5.3, 14.54, 9.23], [1.48, 7.85, 9.29], [4.06, 15.57, 9.41], [1.75, 12.05, 9.38], [2.79, 14.56, 9.54], [1.4, 9.43, 9.72], [4.2, 5.78, 10.19], [1.45, 2.93, 10.49], [1.0, 6.94, 10.53], [4.53, 12.32, 10.64], [4.27, 0.71, 10.76], [1.28, 13.65, 11.13], [3.96, 10.02, 11.71], [2.75, 4.85, 11.88], [3.74, 7.36, 11.97], [1.52, 3.78, 11.88], [4.14, 11.61, 12.03], [0.16, 4.64, 12.16], [4.21, 0.27, 12.31], [-0.08, 15.01, 12.66], [2.79, 12.22, 12.69], [3.97, 8.76, 12.7], [2.75, 15.26, 12.73], [1.4, 6.82, 12.86], [-0.04, 11.92, 13.02], [1.87, 2.88, 13.17], [4.5, 1.54, 13.26], [5.34, 8.67, 13.6], [2.75, 8.84, 13.81], [4.08, 3.81, 14.0], [1.36, 0.88, 14.16], [4.07, 13.66, 14.43], [1.35, 10.73, 14.59], [2.68, 5.7, 14.78], [0.09, 5.87, 14.99], [0.93, 13.0, 15.32], [3.55, 11.66, 15.41], [0.04, 2.62, 15.56], [4.02, 7.72, 15.73], [2.58, 15.06, 15.85], [1.45, 5.78, 15.88], [2.63, 2.32, 15.89], [-0.01, 15.32, 15.93], [1.21, 14.27, 16.28], [5.3, 9.88, 16.39], [1.28, 2.92, 16.58], [3.94, 10.74, 16.68], [1.74, 7.15, 16.68], [2.71, 9.69, 16.79], [1.45, 4.51, 16.89], [4.11, 0.99, 17.37], [1.22, 13.83, 17.84], [0.89, 2.11, 17.91], [4.54, 7.59, 17.95], [4.11, 11.64, 18.03], [1.32, 8.71, 18.5], [3.98, 5.18, 18.98], [2.71, 0.0, 19.08], [3.69, 2.54, 19.18], [1.39, 14.73, 19.19], [4.15, 6.77, 19.29], [0.03, 15.59, 19.48], [4.12, 11.21, 19.59], [5.34, 10.16, 19.94], [2.79, 7.38, 19.97], [3.97, 3.91, 19.98], [2.75, 10.42, 20.01], [1.4, 1.97, 20.14], [5.38, 7.08, 20.3], [1.78, 13.81, 20.45], [4.4, 12.47, 20.54], [5.34, 3.82, 20.88], [2.75, 3.99, 21.09], [3.98, 14.75, 21.28], [1.26, 11.81, 21.44], [4.07, 8.82, 21.71], [1.35, 5.88, 21.87], [2.68, 0.85, 22.06], [0.09, 1.02, 22.27], [0.93, 8.15, 22.6], [3.55, 6.81, 22.69], [-0.05, 13.55, 22.84], [4.02, 2.88, 23.01], [2.58, 10.21, 23.13], [1.45, 0.95, 23.12], [2.47, 13.26, 23.26], [0.01, 10.44, 23.27], [1.24, 9.39, 23.6], [5.29, 5.05, 23.69], [1.13, 13.91, 23.91], [3.93, 5.93, 23.96], [1.68, 2.38, 23.8], [2.73, 4.85, 23.96], [1.35, 15.51, 24.17], [4.02, 11.91, 24.62], [1.24, 8.91, 25.2], [0.59, 13.32, 25.31], [4.41, 2.74, 25.41], [4.04, 6.76, 25.36], [1.26, 3.91, 25.55], [4.23, 0.41, 26.62], [2.43, 11.07, 26.14], [3.31, 13.6, 26.27], [1.24, 10.03, 26.41], [3.78, 2.01, 26.69], [5.32, 10.9, 26.5], [4.08, 6.01, 26.84], [0.06, 5.28, 26.97], [2.19, 2.07, 26.76], [3.7, 14.76, 27.27], [2.72, 5.2, 26.98], [1.27, 12.75, 27.39], [4.48, 2.47, 28.09], [1.51, 9.42, 27.92], [4.11, 7.14, 28.04], [5.0, 14.42, 28.21], [2.41, 14.86, 28.29], [1.42, 7.06, 27.82], [0.91, 0.86, 28.24], [3.16, 0.61, 43.06], [1.78, 2.58, 41.87], [3.15, 0.61, 40.34], [1.78, 2.58, 38.9], [3.15, 0.61, 37.47], [1.78, 2.58, 36.03], [3.16, 0.57, 34.58], [1.81, 2.57, 33.24], [3.2, 0.71, 31.55], [1.63, 2.7, 30.66], [3.09, 12.44, 43.06], [1.71, 14.42, 41.87], [3.08, 12.45, 40.34], [1.71, 14.42, 38.9], [3.08, 12.45, 37.47], [1.71, 14.42, 36.03], [3.08, 12.44, 34.57], [1.67, 14.42, 33.18], [3.14, 12.32, 31.54], [2.11, 14.4, 30.41], [3.11, 8.5, 43.06], [1.74, 10.47, 41.87], [3.1, 8.5, 40.34], [1.73, 10.47, 38.9], [3.1, 8.5, 37.47], [1.74, 10.47, 36.03], [3.11, 8.54, 34.59], [1.77, 10.48, 33.13], [3.07, 8.52, 31.64], [1.7, 10.14, 29.96], [3.13, 4.55, 43.06], [1.76, 6.53, 41.87], [3.13, 4.55, 40.34], [1.76, 6.53, 38.9], [3.13, 4.55, 37.47], [1.76, 6.53, 36.03], [3.14, 4.56, 34.59], [1.75, 6.55, 33.26], [3.1, 4.62, 31.66], [1.53, 6.48, 30.69], [0.44, 0.61, 43.06], [4.5, 2.58, 41.87], [0.44, 0.61, 40.34], [4.49, 2.58, 38.9], [0.44, 0.61, 37.47], [4.5, 2.58, 36.03], [0.43, 0.59, 34.59], [4.53, 2.51, 33.14], [0.45, 0.53, 31.57], [4.32, 2.72, 30.14], [0.37, 12.44, 43.06], [4.43, 14.42, 41.87], [0.37, 12.45, 40.34], [4.42, 14.42, 38.9], [0.37, 12.45, 37.47], [4.43, 14.42, 36.03], [0.38, 12.45, 34.56], [4.37, 14.37, 33.13], [0.5, 12.27, 31.46], [4.83, 14.24, 30.3], [0.4, 8.5, 43.06], [4.45, 10.47, 41.87], [0.39, 8.5, 40.34], [4.44, 10.47, 38.9], [0.39, 8.5, 37.47], [4.45, 10.47, 36.03], [0.39, 8.53, 34.6], [4.47, 10.5, 33.15], [0.36, 8.59, 31.66], [4.41, 10.45, 30.29], [0.42, 4.55, 43.06], [4.47, 6.53, 41.87], [0.42, 4.55, 40.34], [4.47, 6.53, 38.9], [0.42, 4.55, 37.47], [4.47, 6.53, 36.03], [0.4, 4.55, 34.61], [4.47, 6.59, 33.15], [0.27, 4.57, 31.8], [4.22, 6.67, 30.12]], "relaxed_positions_A": [[4.16, 8.81, 7.34], [4.36, 2.79, 7.55], [2.6, 10.46, 7.56], [-0.06, 10.71, 7.92], [1.25, 2.45, 7.78], [4.0, 0.8, 8.16], [0.51, 7.66, 8.0], [3.93, 12.67, 8.55], [2.92, 4.25, 8.75], [1.4, 10.67, 8.65], [3.04, 7.55, 8.87], [0.16, 4.46, 8.82], [1.49, 3.54, 8.95], [5.3, 14.54, 9.23], [1.48, 7.85, 9.29], [4.06, 15.57, 9.41], [1.75, 12.05, 9.38], [2.79, 14.56, 9.54], [1.4, 9.43, 9.72], [4.2, 5.78, 10.19], [1.45, 2.93, 10.49], [1.0, 6.94, 10.53], [4.53, 12.32, 10.64], [4.27, 0.71, 10.76], [1.28, 13.65, 11.13], [3.96, 10.02, 11.71], [2.75, 4.85, 11.88], [3.74, 7.36, 11.97], [1.52, 3.78, 11.88], [4.14, 11.61, 12.03], [0.16, 4.64, 12.16], [4.21, 0.27, 12.31], [-0.08, 15.01, 12.66], [2.79, 12.22, 12.69], [3.97, 8.76, 12.7], [2.75, 15.26, 12.73], [1.4, 6.82, 12.86], [-0.04, 11.92, 13.02], [1.87, 2.88, 13.17], [4.5, 1.54, 13.26], [5.34, 8.67, 13.6], [2.75, 8.84, 13.81], [4.08, 3.81, 14.0], [1.36, 0.88, 14.16], [4.07, 13.66, 14.43], [1.35, 10.73, 14.59], [2.68, 5.7, 14.78], [0.09, 5.87, 14.99], [0.93, 13.0, 15.32], [3.55, 11.66, 15.41], [0.04, 2.62, 15.56], [4.02, 7.72, 15.73], [2.58, 15.06, 15.85], [1.45, 5.78, 15.88], [2.63, 2.32, 15.89], [-0.01, 15.32, 15.93], [1.21, 14.27, 16.28], [5.3, 9.88, 16.39], [1.28, 2.92, 16.58], [3.94, 10.74, 16.68], [1.74, 7.15, 16.68], [2.71, 9.69, 16.79], [1.45, 4.51, 16.89], [4.11, 0.99, 17.37], [1.22, 13.83, 17.84], [0.89, 2.11, 17.91], [4.54, 7.59, 17.95], [4.11, 11.64, 18.03], [1.32, 8.71, 18.5], [3.98, 5.18, 18.98], [2.71, 0.0, 19.08], [3.69, 2.54, 19.18], [1.39, 14.73, 19.19], [4.15, 6.77, 19.29], [0.03, 15.59, 19.48], [4.12, 11.21, 19.59], [5.34, 10.16, 19.94], [2.79, 7.38, 19.97], [3.97, 3.91, 19.98], [2.75, 10.42, 20.01], [1.4, 1.97, 20.14], [5.38, 7.08, 20.3], [1.78, 13.81, 20.45], [4.4, 12.47, 20.54], [5.34, 3.82, 20.88], [2.75, 3.99, 21.09], [3.98, 14.75, 21.28], [1.26, 11.81, 21.44], [4.07, 8.82, 21.71], [1.35, 5.88, 21.87], [2.68, 0.85, 22.06], [0.09, 1.02, 22.27], [0.93, 8.15, 22.6], [3.55, 6.81, 22.69], [-0.05, 13.55, 22.84], [4.02, 2.88, 23.01], [2.58, 10.21, 23.13], [1.45, 0.95, 23.13], [2.47, 13.26, 23.25], [0.01, 10.44, 23.25], [1.23, 9.4, 23.59], [5.3, 5.06, 23.7], [1.13, 13.91, 23.91], [3.93, 5.93, 23.97], [1.69, 2.39, 23.8], [2.73, 4.84, 23.96], [1.36, 15.51, 24.18], [4.02, 11.91, 24.62], [1.22, 8.91, 25.19], [0.59, 13.32, 25.31], [4.44, 2.7, 25.4], [4.03, 6.8, 25.36], [1.27, 3.93, 25.57], [4.21, 0.39, 26.65], [2.43, 11.04, 26.13], [3.3, 13.59, 26.27], [1.23, 10.02, 26.41], [3.81, 2.01, 26.7], [5.31, 10.9, 26.48], [4.1, 6.05, 26.83], [0.09, 5.34, 26.94], [2.22, 2.1, 26.81], [3.7, 14.72, 27.28], [2.75, 5.21, 26.97], [1.28, 12.71, 27.39], [4.56, 2.48, 28.07], [1.48, 9.45, 27.95], [4.13, 7.13, 28.07], [5.01, 14.39, 28.21], [2.44, 14.8, 28.34], [1.45, 7.08, 27.88], [0.91, 0.82, 28.21], [3.11, 0.59, 43.03], [1.74, 2.57, 41.84], [3.11, 0.59, 40.31], [1.73, 2.56, 38.87], [3.11, 0.59, 37.44], [1.74, 2.56, 36.0], [3.12, 0.58, 34.6], [1.74, 2.54, 33.25], [3.16, 0.64, 31.63], [1.73, 2.65, 30.65], [3.04, 12.43, 43.03], [1.67, 14.4, 41.84], [3.04, 12.43, 40.31], [1.66, 14.4, 38.87], [3.04, 12.43, 37.44], [1.67, 14.4, 36.0], [3.03, 12.41, 34.57], [1.65, 14.42, 33.25], [3.03, 12.37, 31.62], [1.91, 14.45, 30.49], [3.06, 8.48, 43.03], [1.69, 10.46, 41.84], [3.06, 8.48, 40.31], [1.69, 10.46, 38.87], [3.06, 8.48, 37.44], [1.69, 10.46, 36.0], [3.06, 8.51, 34.59], [1.7, 10.43, 33.12], [3.05, 8.49, 31.61], [1.66, 10.14, 30.07], [3.09, 4.53, 43.03], [1.72, 6.51, 41.84], [3.08, 4.54, 40.31], [1.71, 6.51, 38.87], [3.08, 4.54, 37.44], [1.71, 6.51, 36.0], [3.09, 4.54, 34.6], [1.71, 6.57, 33.25], [3.09, 4.58, 31.74], [1.58, 6.41, 30.69], [0.4, 0.59, 43.03], [4.45, 2.57, 41.84], [0.39, 0.59, 40.31], [4.44, 2.56, 38.87], [0.39, 0.59, 37.44], [4.45, 2.56, 36.0], [0.39, 0.59, 34.59], [4.46, 2.53, 33.14], [0.41, 0.55, 31.62], [4.42, 2.67, 30.15], [0.33, 12.43, 43.03], [4.38, 14.4, 41.84], [0.32, 12.43, 40.31], [4.37, 14.4, 38.87], [0.32, 12.43, 37.44], [4.38, 14.4, 36.0], [0.33, 12.41, 34.57], [4.36, 14.36, 33.17], [0.38, 12.38, 31.57], [4.59, 14.3, 30.3], [0.35, 8.48, 43.03], [4.4, 10.46, 41.84], [0.35, 8.48, 40.31], [4.4, 10.46, 38.87], [0.35, 8.48, 37.44], [4.4, 10.46, 36.0], [0.34, 8.5, 34.59], [4.41, 10.45, 33.15], [0.3, 8.52, 31.62], [4.38, 10.59, 30.39], [0.37, 4.53, 43.03], [4.43, 6.51, 41.84], [0.37, 4.54, 40.31], [4.42, 6.51, 38.87], [0.37, 4.54, 37.44], [4.43, 6.51, 36.0], [0.36, 4.54, 34.62], [4.42, 6.54, 33.14], [0.29, 4.53, 31.78], [4.28, 6.61, 30.13]], "largest_force_eV_per_A": 0.038}, "notes_on_the_results": {"warnings": ["The slab of La₂Si₂O₇ carries a field, by which its levels are put 0.62 eV lower at the interface than in its middle. The values are less sure for that.", "Alone, the slab of La₂Si₂O₇ has states deep in its gap, as a face that isn't fully reconstructed does. Its bare levels, the dipole and the work may therefore be far from a real surface's, and so may the line-up where the crystals hardly bond."]}, "run_times": ["structure search with the learned potential PET-MAD and D3 (212 atoms): 829 s on 16 vCPUs (AMD EPYC).", "r²SCAN+rVV10 potentials and edges of a bulk crystal in our DFT code (44 atoms): 11 s on 16 vCPUs (AMD EPYC).", "HSE06 band edges of a bulk crystal in our DFT code (44 atoms): 19 s on 60 vCPUs (AMD EPYC).", "r²SCAN+rVV10 relaxation of a slab in our DFT code, 3 runs (212 atoms): 14,482 to 19,803 s each on 16 vCPUs (Intel Xeon).", "r²SCAN+rVV10 single point of a slab in our DFT code (212 atoms): 3,845 s on 60 vCPUs (Intel Xeon).", "r²SCAN+rVV10 relaxation of a slab in our DFT code, 4 runs (80 to 212 atoms): 76 to 1,783 s each on 16 vCPUs (AMD EPYC, Intel Xeon).", "r²SCAN+rVV10 single point of a slab in our DFT code, 3 runs (80 to 132 atoms): 80 to 192 s each on 16 vCPUs (AMD EPYC, Intel Xeon).", "r²SCAN+rVV10 single point of a slab in our DFT code (212 atoms): 253 s on 60 vCPUs (AMD EPYC)."]}